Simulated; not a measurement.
{"material": "Pcca BiGaO₃(001) on Fd-3m Si(110)", "family": "junctions of semiconductors and insulators", "design": {"substrate": "Si", "film": "BiGaO3", "fit": 1}, "method": "One abrupt interface between two stoichiometric slabs in vacuum, at 0 K, with the film strained to the substrate. Indices are on the axes of each space group's standard setting. Each crystal was relaxed beforehand in r²SCAN+rVV10 in VASP. The learned potential PET-MAD ranked its faces and endings, and with D3 chose the arrangement, and but for magnetic metals and some other magnets set the film's thinning and inner displacements and each slab's far face, which DFT holds as they are. r²SCAN+rVV10 in our DFT code (PAW, 480 eV, dipole correction) relaxed up to 6 Å on each side of the interface, and the same atoms of each slab alone, for up to three pairs of endings. The values are those of the pair with the highest work of separation less the cost of its two cuts, which is the potential's less what the bare slabs gain in DFT. Band edges are those of the unstrained bulk crystals in HSE06, plus any spin–orbit shift from r²SCAN in VASP, lined up by the atoms' potentials in each slab's middle, and followed to the interface along any field there.", "check_against_measurements": {"summary": "The valence offsets were compared with published measurements on 103 pairs, whatever face was measured, and the conduction offsets on 40, many of them derived from measured gaps. They were 0.91 and 0.93 eV off (root mean square). Half of the valence offsets were within 0.38 eV, but 19 missed by over 1 eV, and the worst by 3.9 eV. Sorted afterwards, those with a face that is said to be made neutral by a partly filled plane, or with a warning of a field, did no better than predicting no change, and those with a gap of over 6 eV were about 1.2 eV off. The work and the dipole are unchecked. About a fifth of the library was added after this comparison: most of its magnets, ordered alloys and semimetals, every crystal of over 24 atoms, and those with Pr, Nd or a noble gas.", "properties": {"valence offset": {"bar": "missed, with a mean error in a change of 0.92 eV, against a bar of 0.35 and 1.76 for predicting no change", "least_change_taken_as_resolved": "0.95 eV"}, "conduction offset": {"bar": "missed, with a mean error in a change of 0.70 eV, against a bar of 0.35 and 1.42 for predicting no change", "least_change_taken_as_resolved": "0.95 eV"}}}, "warnings": ["Nothing tests whether the two crystals would react, or whether this interface could be grown. Other faces, endings or oxygen contents can give very different values."], "caution": "Some of these results are doubtful; see the notes after them.", "substrate": {"formula": "Si", "space_group": "Fd-3m", "lattice_lengths_A": [5.431, 5.431, 5.431], "face": "(110)", "cells_in_the_ending": 1, "outer_planes_before_relaxing": "Si₂, Si₂ at 1.9 Å", "hse06_gap_eV": 1.12, "r2scan_rvv10_gap_without_spin_orbit_coupling_eV": 0.72, "spin_orbit_coupling_included": false, "bare_ionisation_energy_eV": 5.52, "bare_electron_affinity_eV": 4.41}, "film": {"formula": "BiGaO3", "space_group": "Pcca", "lattice_lengths_A": [5.413, 5.143, 9.878], "face": "(001)", "cells_in_the_ending": 1, "outer_planes_before_relaxing": "O, BiGa at 1.2 Å, O₂ at 2.0 Å, O₂ at 3.0 Å", "note": "The lattice lengths are the unstrained crystal's, and the bare levels the strained film's.", "hse06_gap_eV": 2.94, "r2scan_rvv10_gap_without_spin_orbit_coupling_eV": 2.34, "spin_orbit_coupling_included": true, "bare_ionisation_energy_eV": 7.14, "bare_electron_affinity_eV": 4.2}, "fit": "3 cells of BiGaO₃(001) on 4 of Si(110), with [100] along [001], in 83.4 Å² and 224 atoms; the film is strained by +0.3% and −0.4% in the plane and +0.3% along its normal", "values": {"valence_offset_eV": -1.8, "conduction_offset_eV": 0.02, "work_of_separation_J_per_m2": 1.64, "shortest_distance_across_A": 1.69, "interface_dipole_eV": -0.18, "alignment": "between types I and II, as the two conduction edges are nearly level"}, "standard_errors": {}, "definitions": {"valence_offset_eV": "The film's valence edge less the substrate's.", "conduction_offset_eV": "The film's conduction edge less the substrate's.", "work_of_separation_J_per_m2": "The energy to part the interface into two relaxed slabs, with the film still strained.", "shortest_distance_across_A": "The shortest distance between an atom of the substrate and one of the film.", "interface_dipole_eV": "How far joining raises the film's levels against the substrate's, from where a common vacuum level puts them."}, "search": ["the learned potential PET-MAD, with D3's dispersion, relaxed 32 placings, and has a work of separation of 1.73 J/m² for this one", "Si ends, before relaxing and in one cell of its face, in Si₂, Si₂ at 1.9 Å", "BiGaO₃ ends, before relaxing and in one cell of its face, in O, BiGa at 1.2 Å, O₂ at 2.0 Å, O₂ at 3.0 Å"], "other_endings": [], "bonding": "shortest distance across 1.69 Å (O–Si, the film's atom first); contacts within 1.17 times their covalent radii and 0.7 Å of both atoms' shortest: O–Si 3.6 per nm² at 1.69–1.70 Å, Ga–Si 2.4 per nm² at 2.50–2.51 Å, Bi–Si 1.2 per nm² at 2.94 Å", "structure": {"cell_A": [[0.0, 5.431, 0.0], [-15.361, 0.0, 0.0], [0.0, 0.0, 57.6]], "symbols": "Si Si Si Si Si Si Si Si Si Si Si Si Si Si Si Si Si Si Si Si Si Si Si Si H H Si Si Si Si Si Si Si Si Si Si Si Si Si Si Si Si Si Si Si Si Si Si Si Si H H Si Si Si Si Si Si Si Si Si Si Si Si Si Si Si Si Si Si Si Si Si Si Si Si H H Si Si Si Si Si Si Si Si Si Si Si Si Si Si Si Si Si Si Si Si Si Si Si Si H H O Ga Bi O O O O Bi Ga O O Ga Bi O O O O Bi Ga O O Ga Bi O O O O Bi Ga O O Ga Bi O O O O Bi Ga O O Ga Bi O O O O Bi Ga O O Ga Bi O O O O Bi Ga O O Ga Bi O O O O Bi Ga O O Ga Bi O O O O Bi Ga O O Ga Bi O O O O Bi Ga O O Ga Bi O O O O Bi Ga O O Ga Bi O O O O Bi Ga O O Ga Bi O O O O Bi Ga O", "substrate_atoms": 104, "positions_from_the_learned_potential_A": [[-11.51, 1.35, 8.39], [-9.59, 0.02, 8.39], [-9.59, 4.08, 10.29], [-11.52, 2.72, 10.29], [-11.52, 1.36, 12.2], [-9.6, 0.0, 12.2], [-9.6, 4.07, 14.12], [-11.52, 2.72, 14.12], [-11.52, 1.36, 16.04], [-9.6, 0.0, 16.04], [-9.6, 4.07, 17.96], [-11.52, 2.72, 17.96], [-11.52, 1.36, 19.88], [-9.6, 0.0, 19.88], [-9.6, 4.07, 21.8], [-11.52, 2.72, 21.8], [-11.52, 1.36, 23.72], [-9.6, 0.0, 23.72], [-9.6, 4.09, 25.67], [-11.52, 2.71, 25.69], [-11.54, 1.38, 27.68], [-9.57, 0.1, 27.56], [-9.56, 4.1, 29.4], [-11.53, 2.82, 29.57], [-11.51, 2.22, 7.17], [-9.59, 4.58, 7.17], [-7.67, 1.35, 8.39], [-5.75, 0.02, 8.39], [-5.75, 4.08, 10.29], [-7.67, 2.72, 10.29], [-7.68, 1.36, 12.2], [-5.76, 0.0, 12.2], [-5.76, 4.07, 14.12], [-7.68, 2.72, 14.12], [-7.68, 1.36, 16.04], [-5.76, 0.0, 16.04], [-5.76, 4.07, 17.96], [-7.68, 2.72, 17.96], [-7.68, 1.36, 19.88], [-5.76, 0.0, 19.88], [-5.76, 4.07, 21.8], [-7.68, 2.72, 21.8], [-7.68, 1.36, 23.72], [-5.76, 0.0, 23.72], [-5.78, 4.08, 25.63], [-7.68, 2.72, 25.63], [-7.62, 1.42, 27.6], [-5.74, 5.42, 27.56], [-5.57, 3.96, 29.45], [-7.62, 2.74, 29.52], [-7.67, 2.22, 7.17], [-5.75, 4.58, 7.17], [-3.83, 1.35, 8.39], [-1.91, 0.02, 8.39], [-1.91, 4.08, 10.29], [-3.83, 2.72, 10.29], [-3.84, 1.36, 12.2], [-1.92, 0.0, 12.2], [-1.92, 4.07, 14.12], [-3.84, 2.72, 14.12], [-3.84, 1.36, 16.04], [-1.92, 0.0, 16.04], [-1.92, 4.07, 17.96], [-3.84, 2.72, 17.96], [-3.84, 1.36, 19.88], [-1.92, 0.0, 19.88], [-1.92, 4.07, 21.8], [-3.84, 2.72, 21.8], [-3.84, 1.36, 23.72], [-1.92, 0.0, 23.72], [-1.92, 4.01, 25.56], [-3.87, 2.72, 25.59], [-3.83, 1.33, 27.45], [-1.98, 5.37, 27.42], [-2.04, 4.15, 29.37], [-3.71, 2.53, 29.42], [-3.83, 2.22, 7.17], [-1.91, 4.58, 7.17], [-15.35, 1.35, 8.39], [-13.43, 0.02, 8.39], [-13.43, 4.08, 10.29], [-15.36, 2.72, 10.29], [-15.36, 1.36, 12.2], [-13.44, 0.0, 12.2], [-13.44, 4.07, 14.12], [0.0, 2.72, 14.12], [0.0, 1.36, 16.04], [-13.44, 0.0, 16.04], [-13.44, 4.07, 17.96], [0.0, 2.72, 17.96], [0.0, 1.36, 19.88], [-13.44, 0.0, 19.88], [-13.44, 4.07, 21.8], [-15.36, 2.72, 21.8], [-15.36, 1.36, 23.72], [-13.44, 0.0, 23.72], [-13.43, 4.08, 25.66], [-15.35, 2.69, 25.64], [-0.07, 1.26, 27.52], [-13.46, 0.0, 27.6], [-13.65, 3.95, 29.43], [-0.22, 2.66, 29.37], [-15.35, 2.22, 7.17], [-13.43, 4.58, 7.17], [-6.24, 2.22, 50.43], [-5.55, 1.23, 49.09], [-2.59, 3.34, 49.41], [-3.76, 1.37, 48.77], [-6.47, 5.16, 48.5], [-6.45, 2.45, 47.8], [-3.72, 4.04, 47.3], [-2.76, 0.52, 47.0], [-5.29, 3.35, 46.65], [-4.72, 1.86, 45.64], [-6.14, 4.6, 45.57], [-5.41, 0.54, 44.53], [-2.85, 3.25, 44.25], [-4.03, 5.12, 43.63], [-6.79, 1.38, 43.64], [-6.79, 4.09, 42.63], [-4.03, 2.41, 42.62], [-2.85, 0.53, 42.01], [-5.41, 3.26, 41.73], [-6.11, 1.9, 40.64], [-4.7, 4.62, 40.66], [-5.4, 0.54, 39.57], [-2.84, 3.25, 39.3], [-4.02, 1.38, 38.68], [-6.78, 5.12, 38.68], [-6.78, 2.41, 37.67], [-4.02, 4.1, 37.67], [-2.84, 0.54, 37.05], [-5.4, 3.25, 36.78], [-4.64, 1.86, 35.76], [-6.09, 4.56, 35.63], [-5.45, 0.62, 34.65], [-2.64, 3.22, 34.17], [-4.32, 5.14, 33.44], [-6.92, 1.42, 33.9], [-7.05, 4.03, 32.7], [-4.17, 2.46, 32.75], [-3.02, 0.66, 31.67], [-5.28, 3.86, 32.43], [-5.2, 4.84, 30.83], [-11.36, 2.22, 50.43], [-10.67, 1.23, 49.09], [-7.71, 3.34, 49.41], [-8.88, 1.37, 48.77], [-11.59, 5.16, 48.5], [-11.57, 2.45, 47.8], [-8.84, 4.04, 47.3], [-7.88, 0.52, 47.0], [-10.41, 3.35, 46.65], [-9.84, 1.86, 45.64], [-11.26, 4.6, 45.57], [-10.53, 0.54, 44.53], [-7.97, 3.25, 44.25], [-9.15, 5.12, 43.63], [-11.91, 1.38, 43.64], [-11.91, 4.09, 42.63], [-9.15, 2.41, 42.62], [-7.97, 0.53, 42.01], [-10.53, 3.26, 41.73], [-11.23, 1.9, 40.64], [-9.83, 4.62, 40.66], [-10.53, 0.54, 39.57], [-7.96, 3.25, 39.3], [-9.14, 1.38, 38.68], [-11.9, 5.12, 38.68], [-11.9, 2.41, 37.67], [-9.14, 4.1, 37.67], [-7.96, 0.54, 37.05], [-10.52, 3.25, 36.78], [-9.77, 1.86, 35.79], [-11.23, 4.6, 35.72], [-10.55, 0.58, 34.69], [-8.12, 3.31, 34.4], [-9.27, 5.17, 33.69], [-12.05, 1.42, 34.05], [-11.93, 4.16, 32.84], [-9.4, 2.36, 32.84], [-8.06, 0.66, 32.12], [-10.62, 3.34, 31.86], [-9.73, 4.79, 30.92], [-1.12, 2.22, 50.43], [-0.43, 1.23, 49.09], [-12.83, 3.34, 49.41], [-14.0, 1.37, 48.77], [-1.34, 5.16, 48.5], [-1.33, 2.45, 47.8], [-13.96, 4.04, 47.3], [-13.01, 0.52, 47.0], [-0.17, 3.35, 46.65], [-14.96, 1.86, 45.64], [-1.02, 4.6, 45.57], [-0.29, 0.54, 44.53], [-13.09, 3.25, 44.25], [-14.27, 5.12, 43.63], [-1.67, 1.38, 43.64], [-1.67, 4.09, 42.63], [-14.27, 2.41, 42.62], [-13.09, 0.53, 42.01], [-0.29, 3.26, 41.73], [-0.99, 1.9, 40.64], [-14.95, 4.62, 40.66], [-0.28, 0.54, 39.57], [-13.08, 3.25, 39.3], [-14.26, 1.38, 38.68], [-1.66, 5.12, 38.68], [-1.66, 2.41, 37.67], [-14.26, 4.1, 37.67], [-13.08, 0.54, 37.05], [-0.28, 3.25, 36.78], [-14.99, 1.87, 35.68], [-0.93, 4.57, 35.6], [-0.32, 0.57, 34.52], [-13.19, 3.34, 34.43], [-14.34, 5.16, 33.57], [-1.78, 1.3, 33.63], [-1.58, 4.04, 32.53], [-14.35, 2.38, 32.85], [-12.99, 0.66, 32.19], [-0.08, 3.35, 31.72], [-14.2, 4.62, 30.87]], "relaxed_positions_A": [[-11.51, 1.35, 8.39], [-9.59, 0.02, 8.39], [-9.59, 4.08, 10.29], [-11.52, 2.72, 10.29], [-11.52, 1.36, 12.2], [-9.6, 0.0, 12.2], [-9.6, 4.07, 14.12], [-11.52, 2.72, 14.12], [-11.52, 1.36, 16.04], [-9.6, 0.0, 16.04], [-9.6, 4.07, 17.96], [-11.52, 2.72, 17.96], [-11.52, 1.36, 19.88], [-9.6, 0.0, 19.88], [-9.6, 4.07, 21.8], [-11.52, 2.72, 21.8], [-11.52, 1.36, 23.72], [-9.6, 0.0, 23.72], [-9.59, 4.11, 25.68], [-11.5, 2.7, 25.69], [-11.52, 1.38, 27.68], [-9.54, 0.12, 27.59], [-9.55, 4.12, 29.42], [-11.51, 2.81, 29.58], [-11.51, 2.22, 7.17], [-9.59, 4.58, 7.17], [-7.67, 1.35, 8.39], [-5.75, 0.02, 8.39], [-5.75, 4.08, 10.29], [-7.67, 2.72, 10.29], [-7.68, 1.36, 12.2], [-5.76, 0.0, 12.2], [-5.76, 4.07, 14.12], [-7.68, 2.72, 14.12], [-7.68, 1.36, 16.04], [-5.76, 0.0, 16.04], [-5.76, 4.07, 17.96], [-7.68, 2.72, 17.96], [-7.68, 1.36, 19.88], [-5.76, 0.0, 19.88], [-5.76, 4.07, 21.8], [-7.68, 2.72, 21.8], [-7.68, 1.36, 23.72], [-5.76, 0.0, 23.72], [-5.79, 4.09, 25.64], [-7.68, 2.72, 25.64], [-7.62, 1.48, 27.63], [-5.78, 5.45, 27.57], [-5.64, 4.05, 29.43], [-7.62, 2.76, 29.61], [-7.67, 2.22, 7.17], [-5.75, 4.58, 7.17], [-3.83, 1.35, 8.39], [-1.91, 0.02, 8.39], [-1.91, 4.08, 10.29], [-3.83, 2.72, 10.29], [-3.84, 1.36, 12.2], [-1.92, 0.0, 12.2], [-1.92, 4.07, 14.12], [-3.84, 2.72, 14.12], [-3.84, 1.36, 16.04], [-1.92, 0.0, 16.04], [-1.92, 4.07, 17.96], [-3.84, 2.72, 17.96], [-3.84, 1.36, 19.88], [-1.92, 0.0, 19.88], [-1.92, 4.07, 21.8], [-3.84, 2.72, 21.8], [-3.84, 1.36, 23.72], [-1.92, 0.0, 23.72], [-1.92, 4.0, 25.57], [-3.87, 2.73, 25.59], [-3.85, 1.34, 27.45], [-1.97, 5.41, 27.44], [-2.01, 3.68, 28.93], [-3.89, 2.5, 29.47], [-3.83, 2.22, 7.17], [-1.91, 4.58, 7.17], [-15.35, 1.35, 8.39], [-13.43, 0.02, 8.39], [-13.43, 4.08, 10.29], [-15.36, 2.72, 10.29], [-15.36, 1.36, 12.2], [-13.44, 0.0, 12.2], [-13.44, 4.07, 14.12], [0.0, 2.72, 14.12], [0.0, 1.36, 16.04], [-13.44, 0.0, 16.04], [-13.44, 4.07, 17.96], [0.0, 2.72, 17.96], [0.0, 1.36, 19.88], [-13.44, 0.0, 19.88], [-13.44, 4.07, 21.8], [-15.36, 2.72, 21.8], [-15.36, 1.36, 23.72], [-13.44, 0.0, 23.72], [-13.41, 4.06, 25.64], [-15.33, 2.69, 25.65], [-0.0, 1.2, 27.48], [-13.4, -0.05, 27.59], [-13.62, 3.94, 29.42], [-0.09, 2.5, 29.41], [-15.35, 2.22, 7.17], [-13.43, 4.58, 7.17], [-6.26, 2.24, 50.43], [-5.56, 1.25, 49.09], [-2.6, 3.36, 49.42], [-3.77, 1.4, 48.77], [-6.48, 5.18, 48.5], [-6.47, 2.48, 47.81], [-3.74, 4.07, 47.31], [-2.78, 0.55, 47.0], [-5.3, 3.38, 46.66], [-4.74, 1.89, 45.65], [-6.16, 4.62, 45.58], [-5.42, 0.56, 44.53], [-2.86, 3.28, 44.26], [-4.04, 5.15, 43.64], [-6.8, 1.4, 43.64], [-6.8, 4.12, 42.63], [-4.04, 2.43, 42.63], [-2.86, 0.56, 42.01], [-5.42, 3.28, 41.74], [-6.12, 1.93, 40.65], [-4.72, 4.64, 40.66], [-5.42, 0.57, 39.57], [-2.85, 3.28, 39.31], [-4.03, 1.4, 38.68], [-6.79, 5.15, 38.68], [-6.8, 2.43, 37.68], [-4.04, 4.12, 37.67], [-2.86, 0.56, 37.05], [-5.42, 3.28, 36.78], [-4.64, 1.89, 35.76], [-6.08, 4.6, 35.65], [-5.49, 0.66, 34.68], [-2.61, 3.33, 34.19], [-4.4, 5.2, 33.42], [-6.97, 1.45, 33.94], [-7.09, 4.04, 32.72], [-4.2, 2.49, 32.78], [-3.19, 0.83, 31.78], [-5.33, 3.88, 32.41], [-5.18, 4.89, 30.84], [-11.38, 2.24, 50.43], [-10.69, 1.25, 49.09], [-7.72, 3.36, 49.42], [-8.89, 1.4, 48.77], [-11.6, 5.18, 48.5], [-11.59, 2.48, 47.81], [-8.86, 4.07, 47.31], [-7.9, 0.55, 47.0], [-10.42, 3.38, 46.66], [-9.86, 1.89, 45.65], [-11.28, 4.62, 45.58], [-10.54, 0.56, 44.53], [-7.98, 3.28, 44.26], [-9.16, 5.15, 43.64], [-11.92, 1.4, 43.64], [-11.92, 4.12, 42.63], [-9.16, 2.43, 42.63], [-7.98, 0.56, 42.01], [-10.54, 3.28, 41.74], [-11.24, 1.93, 40.65], [-9.84, 4.64, 40.66], [-10.54, 0.57, 39.57], [-7.97, 3.28, 39.31], [-9.15, 1.4, 38.68], [-11.92, 5.15, 38.68], [-11.92, 2.43, 37.68], [-9.16, 4.12, 37.67], [-7.98, 0.56, 37.05], [-10.54, 3.28, 36.78], [-9.81, 1.88, 35.79], [-11.25, 4.62, 35.74], [-10.59, 0.6, 34.68], [-8.16, 3.33, 34.42], [-9.33, 5.17, 33.69], [-12.1, 1.44, 34.04], [-11.98, 4.19, 32.84], [-9.44, 2.38, 32.88], [-8.12, 0.67, 32.12], [-10.64, 3.35, 31.87], [-9.79, 4.84, 30.94], [-1.13, 2.24, 50.43], [-0.44, 1.25, 49.09], [-12.84, 3.36, 49.42], [-14.01, 1.4, 48.77], [-1.36, 5.18, 48.5], [-1.35, 2.48, 47.81], [-13.98, 4.07, 47.31], [-13.02, 0.55, 47.0], [-0.18, 3.38, 46.66], [-14.98, 1.89, 45.65], [-1.04, 4.62, 45.58], [-0.3, 0.56, 44.53], [-13.1, 3.28, 44.26], [-14.29, 5.15, 43.64], [-1.68, 1.4, 43.64], [-1.68, 4.12, 42.63], [-14.29, 2.43, 42.63], [-13.1, 0.56, 42.01], [-0.3, 3.28, 41.74], [-1.0, 1.93, 40.65], [-14.96, 4.64, 40.66], [-0.3, 0.57, 39.57], [-13.09, 3.28, 39.31], [-14.28, 1.4, 38.68], [-1.67, 5.15, 38.68], [-1.68, 2.43, 37.68], [-14.28, 4.12, 37.67], [-13.1, 0.56, 37.05], [-0.3, 3.28, 36.78], [-15.0, 1.88, 35.72], [-0.92, 4.56, 35.56], [-0.32, 0.62, 34.53], [-13.2, 3.37, 34.43], [-14.43, 5.16, 33.51], [-1.85, 1.35, 33.76], [-1.65, 4.02, 32.44], [-14.4, 2.38, 32.9], [-13.03, 0.67, 32.17], [-0.07, 3.38, 31.75], [-14.26, 4.64, 30.82]], "largest_force_eV_per_A": 0.059}, "notes_on_the_results": {"known_limit": "An outer plane is only partly filled on BiGaO₃(001) (which keeps O of a plane of O₂). Such a face's bare levels may be far from a real surface's, and so may the line-up where the crystals hardly bond. The comparison with measurements didn't count these among its partly filled polar planes. Our DFT code often warns that a k-mesh, which is shifted off Γ, lacks the crystal's symmetry. For 107 bulk crystals with that warning, the HSE06 gaps were within 0.1 eV of VASP's. Its effect on the slabs is untested. A slab of diamond, Si, Ge or a Si–Ge alloy has its far face, away from the interface, capped with hydrogen, which the counts of atoms include.", "warnings": ["Alone, the slab of Si has states deep in its gap, as a face that isn't fully reconstructed does. Its bare levels, the dipole and the work may therefore be far from a real surface's."]}, "run_times": ["structure search with the learned potential PET-MAD and D3 (224 atoms): 516 s on 16 vCPUs (AMD EPYC).", "r²SCAN+rVV10 potentials and edges of a bulk crystal in our DFT code, 2 runs (2 to 20 atoms): 5 to 7 s each on 16 vCPUs (AMD EPYC, Intel Xeon).", "HSE06 band edges of a bulk crystal in our DFT code (2 atoms): 6 s on 16 vCPUs (Intel Xeon).", "HSE06 band edges of a bulk crystal in our DFT code (20 atoms): 26 s on 60 vCPUs (AMD EPYC).", "r²SCAN+rVV10 relaxation of a slab in our DFT code, 3 runs (104 to 224 atoms): 124 to 2,062 s each on 16 vCPUs (AMD EPYC).", "r²SCAN+rVV10 single point of a slab in our DFT code, 3 runs (104 to 224 atoms): 29 to 351 s each on 16 vCPUs (AMD EPYC, Intel Xeon)."]}